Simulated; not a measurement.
{"formula": "Na9AcSi4S12", "space_group": "C2", "property": "orbital make-up of the electronic states", "method": {"name": "r²SCAN, with Löwdin's projections of the states", "program": "our DFT code", "known_error": "In our tests on 61 crystals, our DFT code and VASP agreed within 0.05 eV on a centre and 1 point on a share nine times in ten, but another choice of orbitals often changes a share by 10 to 60% of itself, and typically moves a centre by 0.1 eV, or by 0.3 for an early metal's d and 0.7 for a metal's p."}, "notes": ["Our DFT code projects the states on free atoms' orbitals, made orthogonal by Löwdin's method, and our own script averages over energy, so counts and shares are approximate.", "A shell's centre is the mean energy of the middle 80% of its filled states, over all its element's atoms, and its marks are the means around their 10% and 90% points. Its count includes its share of the bonds, so a formally empty shell has one too.", "Energies are from the valence-band top, and states are counted down to −12 eV, or −17 for Ac 6d, Si 3p and S 3p. A shell may have gaps between its marks, so its centre is a mean and needn't be a level. Weight in a distant band can pull a mark far out, and the centre too.", "The shares of the highest filled and the lowest empty state are means over any states that are degenerate with them. Those within 0.3 eV can differ, since a flatter band nearby can outweigh that state.", "The rest of the states lies in shells that aren't named, such as most elements' outer s, or in no orbital, as between the atoms. Most metals' empty p shells aren't projected on, so their neighbours' counts and shares take in part of that weight.", "The d shell of Ac is wide enough to take in part of the neighbours' states, so its weight in the filled states can be too high.", "The f shell of Ac is empty in the free atom, so its count is mixed in from other states, and its weight in the filled states depends much on the projection.", "The values leave out spin–orbit coupling.", "The remaining notes are on the crystal's structure and ground state.", "The gap in r²SCAN is typically 20 to 30% too narrow, by our tests."], "values": {"filled_shells": {"Ac 6d": {"electrons_per_atom": 1.7, "centre_eV": null, "lower_mark_eV": null, "upper_mark_eV": -1.2}, "Ac 5f": {"electrons_per_atom": 0.4, "centre_eV": -2.65, "lower_mark_eV": -9.9, "upper_mark_eV": -0.8}, "Si 3p": {"electrons_per_atom": 2.3, "centre_eV": null, "lower_mark_eV": null, "upper_mark_eV": -1.5}, "S 3p": {"electrons_per_atom": 4.9, "centre_eV": -1.94, "lower_mark_eV": -4.3, "upper_mark_eV": -0.6}}, "shares_within_0.3_eV_of_the_valence_band_top_percent": {"S 3p": 73, "Si 3p": 15, "Ac 6d": 1, "the rest": 11}, "shares_within_0.3_eV_of_the_conduction_band_bottom_percent": {"Ac 6d": 58, "S 3p": 11, "Si 3p": 9, "Ac 5f": 1, "the rest": 22}, "shares_of_the_highest_filled_state_percent": {"S 3p": 74, "Si 3p": 14, "Ac 6d": 1, "the rest": 11}, "shares_of_the_lowest_empty_state_percent": {"Ac 6d": 58, "S 3p": 11, "Si 3p": 8, "Ac 5f": 1, "the rest": 22}}, "structure": {"cell": {"a": 14.776, "b": 11.685, "c": 6.795, "beta": 98.71}, "sites": [["Na", "2a", 0, 0, 0], ["Na", "2a", 0, 0.3143, 0], ["Na", "2b", 0, 0.8494, 0.5], ["Na", "4c", 0.2421, 0.1672, 0.2266], ["Na", "4c", 0.244, 0.9889, 0.7487], ["Na", "4c", 0.2478, 0.8427, 0.2478], ["Ac", "2b", 0, 0.5023, 0.5], ["Si", "4c", 0.0797, 0.1625, 0.53], ["Si", "4c", 0.0794, 0.6702, 0.0247], ["S", "4c", 0.1258, 0.0166, 0.3869], ["S", "4c", 0.123, 0.5135, 0.8964], ["S", "4c", 0.1248, 0.8167, 0.8873], ["S", "4c", 0.1246, 0.6681, 0.3407], ["S", "4c", 0.1246, 0.1667, 0.8408], ["S", "4c", 0.1234, 0.3179, 0.3912]], "relaxed_in": "r²SCAN", "starting_structure": "a guess, made by putting other elements into another crystal's structure, and relaxing or resizing it with learned potentials"}, "ground_state": {"method": "r²SCAN", "program": "our DFT code", "energy_above_hull_meV_per_atom": 0, "magnetic_order": "none"}, "notes_on_the_results": {"notes": ["Part of Ac 6d lies far down, among the s bands, which pull its lower mark down to −12.5 eV, and can pull its centre too, which comes out at −4.02 eV, so neither is given as a value.", "Part of Si 3p lies far down, among the s bands, which pull its lower mark down to −12.1 eV, and can pull its centre too, which comes out at −5.47 eV, so neither is given as a value."]}, "run_times": {"this_property": ["Our DFT code, r²SCAN single point with density of states (26 atoms, 36 k-points, 324-point k-mesh for the density of states): 76 s on 16 vCPUs (AMD EPYC)."]}}